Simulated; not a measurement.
{"material": "Pca2₁ HfO₂(100) on I-42m Zr₃GeO₈(001)", "family": "junctions of semiconductors and insulators", "design": {"substrate": "Zr3GeO8", "film": "HfO2 Pca2_1", "fit": 1}, "method": "One abrupt interface between two stoichiometric slabs in vacuum, at 0 K, with the film strained to the substrate. Indices are on the axes of each space group's standard setting. Each crystal was relaxed beforehand in r²SCAN+rVV10 in VASP. The learned potential PET-MAD ranked its faces and endings, and with D3 chose the arrangement, and but for magnetic metals and some other magnets set the film's thinning and inner displacements and each slab's far face, which DFT holds as they are. r²SCAN+rVV10 in our DFT code (PAW, 480 eV, dipole correction) relaxed up to 6 Å on each side of the interface, and the same atoms of each slab alone, for up to three pairs of endings. The values are those of the pair with the highest work of separation less the cost of its two cuts, which is the potential's less what the bare slabs gain in DFT. Band edges are those of the unstrained bulk crystals in HSE06, plus any spin–orbit shift from r²SCAN in VASP, lined up by the atoms' potentials in each slab's middle, and followed to the interface along any field there.", "check_against_measurements": {"summary": "The valence offsets were compared with published measurements on 103 pairs, whatever face was measured, and the conduction offsets on 40, many of them derived from measured gaps. They were 0.91 and 0.93 eV off (root mean square). Half of the valence offsets were within 0.38 eV, but 19 missed by over 1 eV, and the worst by 3.9 eV. Sorted afterwards, those with a face that is said to be made neutral by a partly filled plane, or with a warning of a field, did no better than predicting no change, and those with a gap of over 6 eV were about 1.2 eV off. The work and the dipole are unchecked. About a fifth of the library was added after this comparison: most of its magnets, ordered alloys and semimetals, every crystal of over 24 atoms, and those with Pr, Nd or a noble gas.", "properties": {"valence offset": {"bar": "missed, with a mean error in a change of 0.92 eV, against a bar of 0.35 and 1.76 for predicting no change", "least_change_taken_as_resolved": "0.95 eV"}, "conduction offset": {"bar": "missed, with a mean error in a change of 0.70 eV, against a bar of 0.35 and 1.42 for predicting no change", "least_change_taken_as_resolved": "0.95 eV"}}}, "known_limit": "Our DFT code often warns that a k-mesh, which is shifted off Γ, lacks the crystal's symmetry. For 107 bulk crystals with that warning, the HSE06 gaps were within 0.1 eV of VASP's. Its effect on the slabs is untested.", "warnings": ["Nothing tests how far the two crystals would react in time, or whether this interface could be grown. Other faces, endings or oxygen contents can give very different values."], "caution": "Some of these results are doubtful; see the notes after them.", "substrate": {"formula": "Zr3GeO8", "space_group": "I-42m", "lattice_lengths_A": [5.009, 5.009, 10.454], "face": "(001)", "cells_in_the_ending": 1, "outer_planes_before_relaxing": "O₂, Zr₂ at 1.0 Å, O₂ at 1.9 Å, O₂ at 2.6 Å", "on_the_relaxed_bare_face": "each element's outermost atom lies at a depth of 0.0 Å for O, 0.9 Å for Zr and 3.6 Å for Ge", "hse06_gap_eV": 5.72, "r2scan_rvv10_gap_without_spin_orbit_coupling_eV": 4.58, "spin_orbit_coupling_included": true, "bare_ionisation_energy_eV": 8.82, "bare_electron_affinity_eV": 3.11}, "film": {"formula": "HfO2", "space_group": "Pca2_1", "lattice_lengths_A": [5.223, 5.015, 5.037], "face": "(100)", "cells_in_the_ending": 1, "outer_planes_before_relaxing": "O, O at 0.5 Å, Hf at 1.1 Å, Hf at 1.4 Å (the cut goes through a plane of O₂, and leaves it partly filled, with O)", "on_the_relaxed_bare_face": "each element's outermost atom lies at a depth of 0.0 Å for O and 0.9 Å for Hf", "note": "The lattice lengths are the unstrained crystal's, and the bare levels the strained film's.", "hse06_gap_eV": 6.04, "r2scan_rvv10_gap_without_spin_orbit_coupling_eV": 4.95, "spin_orbit_coupling_included": true, "bare_ionisation_energy_eV": 8.79, "bare_electron_affinity_eV": 2.75}, "fit": "1 cell of HfO₂(100) on 1 of Zr₃GeO₈(001), with [001] along [100], in 25.1 Å² and 90 atoms; the film is strained by −0.1% and −0.6% in the plane and +0.4% along its normal", "values": {"valence_offset_eV": 0.22, "conduction_offset_eV": 0.54, "work_of_separation_J_per_m2": 3.4, "shortest_distance_across_A": 2.13, "interface_dipole_eV": 0.18, "alignment": "staggered (type II), with the lower conduction edge in Zr₃GeO₈ and the higher valence edge in HfO₂"}, "standard_errors": {"work_of_separation_J_per_m2": 0.03, "valence_offset_eV": 0.01, "conduction_offset_eV": 0.01, "interface_dipole_eV": 0.07, "shortest_distance_across_A": 0.01}, "definitions": {"valence_offset_eV": "The film's valence edge less the substrate's.", "conduction_offset_eV": "The film's conduction edge less the substrate's.", "work_of_separation_J_per_m2": "The energy to part the interface into two relaxed slabs, with the film still strained.", "shortest_distance_across_A": "The shortest distance between an atom of the substrate and one of the film.", "interface_dipole_eV": "How far joining raises the film's levels against the substrate's, from where a common vacuum level puts them.", "standard_errors": "Rough allowances for tied endings, a field in a slab, charge in r²SCAN's bands or a semimetal's gap on the k-mesh. They aren't statistical, and leave out the method's own error."}, "search": ["the learned potential PET-MAD, with D3's dispersion, relaxed 32 placings of 2 pairs of endings, and has a work of separation of 3.34 J/m² for this one", "Zr₃GeO₈ ends, before relaxing and in one cell of its face, in O₂, Zr₂ at 1.0 Å, O₂ at 1.9 Å, O₂ at 2.6 Å", "HfO₂ ends, before relaxing and in one cell of its face, in O, O at 0.5 Å, Hf at 1.1 Å, Hf at 1.4 Å (the cut goes through a plane of O₂, and leaves it partly filled, with O)"], "other_endings": ["in the same DFT with Zr₃GeO₈ ending in O₂, ZrGe at 0.9 Å, O₂ at 1.9 Å, O₂ at 2.6 Å, which ranks 0.06 J/m² behind: valence offset +0.19 eV, conduction offset +0.52 eV, dipole +0.33 eV and work of separation 3.35 J/m², with a bare ionisation energy of 8.65 eV for Zr₃GeO₈ and O–Zr nearest across (its joined cell's furthest atom, of O, moved 0.40 Å)", "another pair of endings ties with the first, in this ranking or in the potential's alone, so its values could have come first"], "bonding": "shortest distance across 2.13 Å (Hf–O, the film's atom first); contacts within 1.17 times their covalent radii and 0.7 Å of both atoms' shortest: Hf–O 12.0 per nm² at 2.13–2.31 Å, O–Zr 12.0 per nm² at 2.19–2.36 Å", "structure": {"cell_A": [[5.009, 0.0, 0.0], [0.0, 5.009, 0.0], [0.0, 0.0, 51.84]], "symbols": "O O Zr Ge O O O O Zr Zr O O O O Zr Ge O O O O Zr Zr O O O O Zr Ge O O O O Zr Zr O O O O Zr Ge O O O O Zr Zr O O O O Hf Hf O O O O Hf Hf O O O O Hf Hf O O O O Hf Hf O O O O Hf Hf O O O O Hf Hf O O O O Hf Hf O O", "substrate_atoms": 48, "positions_from_the_learned_potential_A": [[3.66, 3.67, 6.57], [1.33, 1.34, 6.57], [5.0, 0.0, 7.51], [2.5, 2.51, 7.28], [3.58, 1.42, 8.24], [1.42, 3.58, 8.24], [0.96, 0.97, 9.18], [4.04, 4.04, 9.17], [5.01, 2.51, 10.07], [2.5, 0.0, 10.07], [3.48, 1.53, 11.0], [1.53, 3.48, 10.99], [1.07, 1.07, 11.76], [3.94, 3.94, 11.76], [2.5, 2.5, 12.69], [0.0, 0.0, 12.69], [1.07, 3.94, 13.63], [3.94, 1.07, 13.63], [3.49, 3.49, 14.36], [1.52, 1.52, 14.36], [2.5, 0.0, 15.31], [0.0, 2.5, 15.31], [0.99, 4.02, 16.26], [4.02, 0.99, 16.26], [3.57, 3.57, 16.99], [1.44, 1.44, 16.99], [0.0, 0.0, 17.92], [2.5, 2.5, 17.92], [3.57, 1.44, 18.86], [1.44, 3.57, 18.86], [0.99, 0.99, 19.58], [4.02, 4.02, 19.58], [0.0, 2.5, 20.54], [2.5, 0.0, 20.54], [3.5, 1.52, 21.51], [1.53, 3.47, 21.47], [1.07, 1.05, 22.2], [3.92, 3.96, 22.23], [2.51, 2.51, 23.15], [0.01, 5.01, 23.14], [1.02, 3.84, 24.01], [4.0, 1.05, 24.17], [3.44, 3.49, 24.88], [1.56, 1.46, 24.73], [2.56, 0.05, 25.85], [0.08, 2.48, 25.65], [0.84, 4.12, 26.55], [3.8, 1.42, 26.91], [3.83, 1.3, 45.27], [1.15, 3.74, 45.09], [2.55, 2.49, 44.33], [5.0, 0.07, 44.15], [3.45, 4.01, 43.46], [1.31, 1.38, 43.2], [3.8, 1.4, 42.67], [0.87, 4.03, 42.34], [2.55, 0.09, 41.73], [0.02, 2.46, 41.41], [3.29, 3.46, 40.83], [1.3, 1.1, 40.41], [3.8, 1.09, 40.11], [0.73, 3.43, 39.63], [2.55, 2.44, 39.1], [0.04, 0.11, 38.76], [3.24, 4.14, 38.23], [1.3, 1.48, 37.7], [3.8, 1.48, 37.53], [0.74, 4.14, 37.0], [2.55, 0.11, 36.48], [0.05, 2.44, 36.13], [3.24, 3.43, 35.61], [1.3, 1.08, 35.08], [3.8, 1.08, 34.91], [0.73, 3.43, 34.38], [2.55, 2.44, 33.85], [0.04, 0.11, 33.51], [3.24, 4.14, 32.99], [1.3, 1.48, 32.47], [3.8, 1.48, 32.27], [0.76, 4.13, 31.77], [2.54, 0.12, 31.22], [0.05, 2.46, 30.88], [3.28, 3.47, 30.33], [1.29, 1.1, 29.87], [3.79, 1.1, 29.61], [0.8, 3.47, 29.15], [2.54, 2.45, 28.57], [0.05, 0.11, 28.26], [3.35, 4.05, 27.63], [1.29, 1.45, 27.28]], "relaxed_positions_A": [[3.66, 3.67, 6.57], [1.33, 1.34, 6.57], [5.0, 0.0, 7.51], [2.5, 2.51, 7.28], [3.58, 1.42, 8.24], [1.42, 3.58, 8.24], [0.96, 0.97, 9.18], [4.04, 4.04, 9.17], [5.01, 2.51, 10.07], [2.5, 0.0, 10.07], [3.48, 1.53, 11.0], [1.53, 3.48, 10.99], [1.07, 1.07, 11.76], [3.94, 3.94, 11.76], [2.5, 2.5, 12.69], [0.0, 0.0, 12.69], [1.07, 3.94, 13.63], [3.94, 1.07, 13.63], [3.49, 3.49, 14.36], [1.52, 1.52, 14.36], [2.5, 0.0, 15.31], [0.0, 2.5, 15.31], [0.99, 4.02, 16.26], [4.02, 0.99, 16.26], [3.57, 3.57, 16.99], [1.44, 1.44, 16.99], [0.0, 0.0, 17.92], [2.5, 2.5, 17.92], [3.57, 1.44, 18.86], [1.44, 3.57, 18.86], [0.99, 0.99, 19.58], [4.02, 4.02, 19.58], [0.0, 2.5, 20.54], [2.5, 0.0, 20.54], [3.5, 1.51, 21.51], [1.53, 3.47, 21.46], [1.07, 1.05, 22.2], [3.91, 3.97, 22.23], [2.51, 2.51, 23.15], [0.01, 5.01, 23.14], [1.01, 3.84, 24.0], [4.01, 1.05, 24.17], [3.43, 3.49, 24.89], [1.55, 1.45, 24.72], [2.57, 0.07, 25.86], [0.09, 2.5, 25.66], [0.84, 4.14, 26.54], [3.81, 1.43, 26.92], [3.84, 1.31, 45.26], [1.16, 3.75, 45.08], [2.57, 2.5, 44.32], [5.01, 0.08, 44.14], [3.46, 4.01, 43.45], [1.32, 1.38, 43.2], [3.82, 1.41, 42.67], [0.89, 4.04, 42.33], [2.56, 0.1, 41.73], [0.03, 2.47, 41.4], [3.3, 3.47, 40.83], [1.31, 1.11, 40.41], [3.81, 1.1, 40.1], [0.75, 3.44, 39.62], [2.56, 2.45, 39.09], [0.06, 0.12, 38.75], [3.26, 4.15, 38.23], [1.31, 1.49, 37.69], [3.82, 1.49, 37.53], [0.76, 4.15, 36.99], [2.56, 0.12, 36.47], [0.06, 2.45, 36.13], [3.25, 3.44, 35.6], [1.31, 1.09, 35.07], [3.82, 1.09, 34.91], [0.75, 3.44, 34.37], [2.56, 2.45, 33.85], [0.06, 0.12, 33.5], [3.26, 4.15, 32.98], [1.31, 1.49, 32.46], [3.81, 1.49, 32.26], [0.76, 4.15, 31.75], [2.56, 0.12, 31.22], [0.07, 2.46, 30.88], [3.28, 3.46, 30.33], [1.31, 1.09, 29.86], [3.81, 1.1, 29.61], [0.79, 3.46, 29.14], [2.56, 2.45, 28.57], [0.06, 0.12, 28.26], [3.34, 4.07, 27.64], [1.3, 1.46, 27.28]], "largest_force_eV_per_A": 0.011}, "notes_on_the_results": {"warnings": ["HfO₂'s bare levels, and so the dipole, are those of its partly filled plane, and may be far from a real surface's. So may the line-up, where the crystals hardly bond."]}, "run_times": ["structure search with the learned potential PET-MAD and D3 (90 atoms): 220 s on 16 vCPUs (Intel Xeon).", "r²SCAN+rVV10 potentials and edges of a bulk crystal in our DFT code, 2 runs (12 atoms): 9 to 10 s each on 16 vCPUs (Intel Xeon).", "HSE06 band edges of a bulk crystal in our DFT code, 2 runs (12 atoms): 11 to 13 s each on 16 vCPUs (AMD EPYC).", "r²SCAN+rVV10 relaxation of a slab in our DFT code, 5 runs (42 to 90 atoms): 31 to 874 s each on 16 vCPUs (AMD EPYC, Intel Xeon).", "r²SCAN+rVV10 single point of a slab in our DFT code, 5 runs (42 to 90 atoms): 14 to 82 s each on 16 vCPUs (AMD EPYC, Intel Xeon)."]}